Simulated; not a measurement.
{"series": "Defects on a site of Ga in zinc-blende GaSb, at the charge -2", "what_changes": "the guest", "about": "These values are gathered from the members' own records, and the series may have further members that aren't given here. A pair of members is compared in the methods that have both. The methods disagree on it if two put it in opposite orders, each by more than any stated margin, and it's otherwise too close to tell if one is within that margin. Signs are counted likewise. A percentage is null where the mean size is within the margin. Agreement between methods doesn't show that they're right.", "quantities": [{"quantity": "the relaxation volume with the Fermi level tied to the valence band's edge, in Å³", "methods_and_checks": ["Plane-wave PAW DFT, from supercells' stresses, with each method on its own lattice. Against measurements, and as a share of their mean size, HSE06 missed the volumes of 12 dopants in Si, Ge, GaAs and diamond by 20% on average, the pressure shifts of 16 levels in Si, Ge, GaAs and InP by 19%, and the traceless dipoles of 6 defects in Si and diamond by 26%, with every clear sign right. Most of those levels' shifts are largely the band's own. No other host was checked, and so no oxide or nitride."], "members": [{"member": "Cu on a site of Ga", "HSE06": -6.8, "DD-r²SCAN": -7.9, "r²SCAN": -8.5}, {"member": "Ni on a site of Ga", "HSE06": -7.2, "DD-r²SCAN": -9.2, "r²SCAN": -10.6}, {"member": "a vacancy of Ga", "HSE06": -22.2, "DD-r²SCAN": -21.0, "r²SCAN": -22.1}], "agreement": {"margin": 0.7, "all methods": {"on_each_member's_sign": {"agree": 3, "disagree": 0}, "on_each_pair's_order": {"agree": 2, "disagree": 0, "too_close_to_tell": 1}}, "DD-r²SCAN against HSE06": {"on_each_member's_sign": {"agree": 3, "disagree": 0}, "on_each_pair's_order": {"agree": 2, "disagree": 0, "too_close_to_tell": 1}, "mean_difference": -0.633, "mean_absolute_difference_as_percent_of_the_mean_size": 11.9, "mean_absolute_difference_in_changes_between_members_as_percent_of_their_mean_size": 20.8}, "r²SCAN against HSE06": {"on_each_member's_sign": {"agree": 3, "disagree": 0}, "on_each_pair's_order": {"agree": 2, "disagree": 0, "too_close_to_tell": 1}, "mean_difference": -1.67, "mean_absolute_difference_as_percent_of_the_mean_size": 14.4, "mean_absolute_difference_in_changes_between_members_as_percent_of_their_mean_size": 22.7}}}]}